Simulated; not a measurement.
{"material": "C2/m NbSb₂(001) on Cmcm Gd₃NbO₇(100)", "family": "metals on semiconductors and insulators", "design": {"substrate": "Gd3NbO7", "film": "NbSb2", "fit": 1}, "method": "One abrupt interface between two stoichiometric slabs in vacuum, at 0 K, with the film strained to the substrate. Indices are on the axes of each space group's standard setting. Each crystal was relaxed beforehand in r²SCAN+rVV10 in VASP. The learned potential PET-MAD ranked its faces and endings, and with D3 chose the arrangement, and but for magnetic metals and some other magnets set the film's thinning and inner displacements and each slab's far face, which DFT holds as they are. r²SCAN+rVV10 in our DFT code (PAW, 480 eV, dipole correction) relaxed up to 6 Å on each side of the interface, and the same atoms of each slab alone, for up to three pairs of endings. The values are those of the pair with the highest work of separation less the cost of its two cuts, which is the potential's less what the bare slabs gain in DFT. Band edges are those of the unstrained bulk crystals in HSE06, plus any spin–orbit shift from r²SCAN in VASP, lined up by the atoms' potentials in each slab's middle, and followed to the interface along any field there.", "check_against_measurements": {"summary": "The barriers were compared with published measurements on 249 pairs, whatever face was measured and with a pair's two barriers related by its measured gap, and were 0.45 eV off for electrons and 0.53 for holes (root mean square), with the largest misses on wide gaps. Their differences between two substrates under one metal beat predicting none, though for electrons only narrowly without the gaps of over 5 eV, but those between two metals on one substrate didn't: they were 0.44 eV off against 0.38, though 70% of those measured at 0.2 eV or more had the right sign. The works were compared with those of 62 pairs, mostly from liquid drops on ceramics or glass and then raised by 28% (the median by which the solid metals' calculated surface energies exceed their liquids' measured surface tensions), and were 0.76 J/m² too high on average, most of all on nitrides, SiC and diamond, and their differences were worse than predicting none (1.04 against 0.54 J/m²). The dipole is unchecked. Where two metals' barriers were calculated to differ by 0.65 eV or more, the measured difference was typically a third of that, so a ranking of metals is the calculation's, and may not hold in real contacts. The 25 electron barriers that were calculated at 0.6 eV or less, with 1.5 eV or more for holes, were 0.5 eV too low on average. About a fifth of the library was added after this comparison: most of its magnets, ordered alloys and semimetals, every crystal of over 24 atoms, and those with Pr, Nd or a noble gas. Eleven electron barriers with those metals, seven of them Cr's, were then 0.77 eV off, or 0.43 without Cr on BN, which was 2.2 eV too low. Three more were stopped unfinished.", "properties": {"electron barrier": {"bar": "missed, with an error in a change of substrate of 0.63 eV, against a bar of 0.40 and 1.31 for predicting no change", "least_change_taken_as_resolved": "0.65 eV"}, "hole barrier": {"bar": "missed, with an error in a change of substrate of 0.80 eV, against a bar of 0.40 and 1.71 for predicting no change", "least_change_taken_as_resolved": "0.8 eV"}}, "failed": {"a barrier's change between two metals on one substrate": "an error of 0.44 eV, against a bar of 0.40 and 0.38 for predicting no change", "work of separation": "an error in a change of 1.04 J/m², against a bar of 0.45 and 0.54 for predicting no change"}}, "known_limit": "Against measurements of liquid metals on crystals with a gap, this method's works of separation did worse than predicting no change. They are those of ideal, clean faces, and can be many times the measured ones, above all on diamond, SiC and nitrides. Where our DFT code holds a lanthanide's 4f shell in the core, it uses pslibrary's PAW files with an added f projector. That projector was set by agreement with VASP, so a repeat in VASP isn't wholly independent.", "warnings": ["The 4f electrons of Gd are held in the core, as for a trivalent atom, by pslibrary's PAW files with an added f projector that was set by agreement with VASP.", "Nothing tests how far the two crystals would react in time, or whether this interface could be grown. Other faces, endings or oxygen contents can give very different values."], "caution": "Some of these results are doubtful; see the notes after them.", "substrate": {"formula": "Gd3NbO7", "space_group": "Cmcm", "lattice_lengths_A": [7.429, 10.543, 7.512], "face": "(100)", "cells_in_the_ending": 1, "outer_planes_before_relaxing": "O, Gd₂O₃ at 0.7 Å, Gd₂Nb₂O₆ at 2.3 Å (the cut goes through a plane of Gd₂O₄, and leaves it partly filled, with O)", "on_the_relaxed_bare_face": "each element's outermost atom lies at a depth of 0.0 Å for O, 0.5 Å for Gd and 2.1 Å for Nb", "hse06_gap_eV": 4.26, "r2scan_rvv10_gap_without_spin_orbit_coupling_eV": 3.24, "spin_orbit_coupling_included": true, "bare_ionisation_energy_eV": 6.68, "bare_electron_affinity_eV": 2.42}, "film": {"formula": "NbSb2", "space_group": "C2/m", "lattice_lengths_A": [10.262, 3.658, 8.371], "face": "(001)", "cells_in_the_ending": 1, "outer_planes_before_relaxing": "Nb, Sb at 0.6 Å, Sb at 2.2 Å, Nb at 2.8 Å", "on_the_relaxed_bare_face": "each element's outermost atom lies at a depth of 0.0 Å for Sb and 0.1 Å for Nb", "note": "The lattice lengths are the unstrained crystal's, and the bare levels the strained film's.", "bare_work_function_eV": 3.76}, "fit": "4 cells of NbSb₂(001) on 1 of Gd₃NbO₇(100), with [010] along [001], in 79.2 Å² and 158 atoms; the film is strained by +2.7% and +2.7% in the plane and −1.7% along its normal", "values": {"electron_barrier_eV": 0.35, "hole_barrier_eV": 3.91, "work_of_separation_J_per_m2": 1.78, "shortest_distance_across_A": 2.02, "interface_dipole_eV": 0.99}, "standard_errors": {"electron_barrier_eV": 0.2, "hole_barrier_eV": 0.2, "interface_dipole_eV": 0.2}, "definitions": {"electron_barrier_eV": "The substrate's conduction edge less the Fermi level.", "hole_barrier_eV": "The Fermi level less the substrate's valence edge.", "work_of_separation_J_per_m2": "The energy to part the interface into two relaxed slabs, with the film still strained.", "shortest_distance_across_A": "The shortest distance between an atom of the substrate and one of the film.", "interface_dipole_eV": "How far joining raises the film's levels against the substrate's, from where a common vacuum level puts them.", "standard_errors": "Rough allowances for tied endings, a field in a slab, charge in r²SCAN's bands or a semimetal's gap on the k-mesh. They aren't statistical, and leave out the method's own error."}, "search": ["the learned potential PET-MAD, with D3's dispersion, relaxed 120 placings of 9 pairs of endings, and has a work of separation of 2.09 J/m² for this one", "Gd₃NbO₇ ends, before relaxing and in one cell of its face, in O, Gd₂O₃ at 0.7 Å, Gd₂Nb₂O₆ at 2.3 Å (the cut goes through a plane of Gd₂O₄, and leaves it partly filled, with O)", "NbSb₂ ends, before relaxing and in one cell of its face, in Nb, Sb at 0.6 Å, Sb at 2.2 Å, Nb at 2.8 Å", "the potential has no spin, and was given Y in place of Gd"], "other_endings": ["in the same DFT with Gd₃NbO₇ ending in Gd₂, O₄ at 0.5 Å, Gd₂Nb₂O₆ at 2.0 Å (the cut goes through a plane of Gd₄O₄, and leaves it partly filled, with Gd₂), which ranks 0.30 J/m² behind: electron barrier 0.59 eV, hole barrier 3.67 eV, dipole +2.00 eV and work of separation 1.56 J/m², with a bare ionisation energy of 5.43 eV for Gd₃NbO₇ and Nb–O nearest across (its joined cell's furthest atom, of O, moved 1.90 Å; less sure, for a field in a slab, a rearranged joined cell and a rearranged bare slab)", "in the same DFT with Gd₃NbO₇ ending in Gd₂O₄, Gd₂Nb₂O₆ at 1.7 Å (the cut goes through a plane of Gd₄O₄, and leaves it partly filled, with Gd₂O₄), which ranks 0.40 J/m² behind: electron barrier 0.36 eV, hole barrier 3.90 eV, dipole +3.04 eV and work of separation 1.37 J/m², with a bare ionisation energy of 4.62 eV for Gd₃NbO₇ and Nb–O nearest across (its joined cell's furthest atom, of Nb, moved 0.52 Å; less sure, for charge in r²SCAN's own bands and an unsettled relaxation)"], "bonding": "shortest distance across 2.02 Å (Nb–O, the film's atom first); contacts within 1.17 times their covalent radii and 0.7 Å of both atoms' shortest: Nb–O 5.1 per nm² at 2.02–2.12 Å, Sb–Gd 5.1 per nm² at 3.09–3.31 Å", "structure": {"cell_A": [[7.512, 0.0, 0.0], [0.0, 10.543, 0.0], [0.0, 0.0, 46.08]], "symbols": "O Gd Gd O O O Gd Gd Nb Nb O O O O O O O O O O Gd Gd Gd Gd O O O O Gd Gd Nb Nb O O O O O O O O O O Gd Gd Gd Gd O O O O Gd Gd Nb Nb O O O O O O O O O O Gd Gd Gd Gd O O O O Gd Gd Nb Nb O O O O O O O O O O Gd Gd Gd Gd O O O O Gd Gd Nb Nb O O O O O O O O O Gd Gd O Sb Sb Nb Sb Sb Nb Sb Sb Nb Sb Sb Nb Sb Sb Nb Sb Sb Nb Sb Sb Nb Sb Sb Nb Sb Sb Nb Sb Sb Nb Sb Sb Nb Sb Sb Nb Sb Sb Nb Sb Sb Nb Sb Sb Nb Sb Sb Nb", "substrate_atoms": 110, "positions_from_the_learned_potential_A": [[7.46, 9.86, 6.74], [6.6, 8.08, 6.97], [1.89, 3.35, 7.07], [0.63, 6.84, 7.82], [7.46, 4.15, 7.22], [3.68, 4.6, 7.06], [3.88, 10.47, 9.08], [0.15, 0.17, 8.69], [3.89, 5.19, 8.83], [0.01, 5.31, 8.73], [1.92, 1.73, 8.38], [5.42, 8.88, 8.5], [1.93, 4.58, 8.91], [5.64, 6.01, 8.56], [1.94, 9.5, 9.08], [5.67, 1.21, 8.92], [7.32, 3.94, 10.19], [4.11, 3.9, 10.13], [0.08, 6.52, 10.4], [3.49, 6.62, 10.04], [1.87, 2.82, 10.44], [5.64, 7.71, 10.4], [5.76, 2.41, 10.69], [1.73, 8.04, 10.61], [0.34, 1.33, 10.98], [3.48, 1.3, 10.94], [7.19, 9.27, 10.94], [4.11, 9.24, 11.0], [3.76, 5.27, 12.41], [0.0, 5.27, 12.41], [3.76, 0.0, 12.41], [0.0, 0.0, 12.41], [1.88, 6.7, 12.41], [5.63, 3.84, 12.41], [1.88, 9.85, 12.41], [5.63, 0.7, 12.41], [1.88, 3.91, 12.41], [5.63, 6.64, 12.41], [7.27, 9.24, 13.87], [3.99, 9.24, 13.87], [0.24, 1.3, 13.87], [3.52, 1.3, 13.87], [1.88, 8.1, 14.13], [5.63, 2.44, 14.13], [5.63, 7.72, 14.4], [1.88, 2.83, 14.4], [0.24, 6.58, 14.66], [3.52, 6.58, 14.66], [7.27, 3.97, 14.66], [3.99, 3.97, 14.66], [3.76, 0.0, 16.12], [0.0, 0.0, 16.12], [3.76, 5.27, 16.12], [0.0, 5.27, 16.12], [1.88, 1.43, 16.12], [5.63, 9.11, 16.12], [1.88, 4.57, 16.12], [5.63, 5.97, 16.12], [1.88, 9.18, 16.12], [5.63, 1.37, 16.12], [7.27, 3.97, 17.58], [3.99, 3.97, 17.58], [0.24, 6.58, 17.58], [3.52, 6.58, 17.58], [1.88, 2.83, 17.85], [5.63, 7.72, 17.85], [5.63, 2.44, 18.11], [1.88, 8.1, 18.11], [0.24, 1.3, 18.38], [3.52, 1.3, 18.38], [7.27, 9.24, 18.38], [3.99, 9.24, 18.38], [3.71, 5.29, 19.62], [0.03, 5.28, 19.57], [3.75, 0.0, 19.8], [0.03, 10.54, 19.8], [1.87, 6.65, 19.72], [5.64, 3.79, 19.94], [1.88, 9.75, 19.85], [5.64, 0.67, 19.86], [1.87, 3.85, 19.92], [5.63, 6.58, 19.73], [7.19, 9.16, 21.26], [4.0, 9.14, 21.3], [0.3, 1.18, 21.4], [3.43, 1.27, 21.22], [1.86, 7.97, 21.48], [5.57, 2.34, 21.6], [5.61, 7.63, 21.69], [1.91, 2.72, 22.04], [0.2, 6.37, 21.82], [3.55, 6.38, 21.83], [7.17, 3.52, 22.66], [4.05, 3.59, 22.71], [3.69, 10.16, 23.37], [7.43, 10.34, 23.28], [3.65, 5.42, 23.52], [7.45, 5.21, 23.3], [2.32, 1.42, 23.76], [5.73, 8.86, 23.69], [1.84, 4.75, 23.43], [5.64, 6.04, 23.31], [1.74, 9.15, 23.28], [5.48, 1.11, 23.45], [4.4, 4.44, 25.13], [7.41, 5.73, 25.15], [3.56, 6.76, 24.85], [4.1, 2.33, 24.76], [5.72, 7.37, 25.22], [3.99, 0.28, 25.68], [0.23, 9.25, 39.34], [5.87, 7.07, 38.7], [0.24, 8.05, 36.72], [0.24, 5.04, 36.18], [5.87, 7.4, 34.58], [0.24, 9.65, 34.01], [0.24, 5.3, 32.06], [0.24, 8.13, 31.55], [5.92, 9.06, 29.56], [5.89, 6.05, 28.96], [0.32, 8.58, 27.17], [0.33, 5.29, 27.06], [5.87, 3.98, 39.34], [3.99, 1.8, 38.7], [5.87, 2.78, 36.72], [5.87, 10.31, 36.18], [3.99, 2.13, 34.58], [5.87, 4.38, 34.01], [5.87, 0.03, 32.06], [5.87, 2.86, 31.55], [4.0, 3.79, 29.57], [3.99, 0.78, 29.22], [5.91, 3.06, 27.44], [5.57, 10.52, 27.05], [3.99, 9.25, 39.34], [2.11, 7.07, 38.7], [3.99, 8.05, 36.72], [3.99, 5.04, 36.18], [2.11, 7.4, 34.58], [3.99, 9.65, 34.01], [3.99, 5.3, 32.06], [3.99, 8.13, 31.55], [2.06, 9.04, 29.58], [2.08, 6.0, 29.13], [3.95, 8.19, 27.64], [3.89, 5.24, 26.89], [2.11, 3.98, 39.34], [0.24, 1.8, 38.7], [2.11, 2.78, 36.72], [2.11, 10.31, 36.18], [0.24, 2.13, 34.58], [2.11, 4.38, 34.01], [2.11, 0.03, 32.06], [2.11, 2.86, 31.55], [0.23, 3.71, 29.59], [0.23, 0.8, 28.94], [2.09, 3.06, 27.36], [2.43, 0.06, 27.03]], "relaxed_positions_A": [[7.46, 9.86, 6.74], [6.6, 8.08, 6.97], [1.89, 3.35, 7.07], [0.63, 6.84, 7.82], [7.46, 4.15, 7.22], [3.68, 4.6, 7.06], [3.88, 10.47, 9.08], [0.15, 0.17, 8.69], [3.89, 5.19, 8.83], [0.01, 5.31, 8.73], [1.92, 1.73, 8.38], [5.42, 8.88, 8.5], [1.93, 4.58, 8.91], [5.64, 6.01, 8.56], [1.94, 9.5, 9.08], [5.67, 1.21, 8.92], [7.32, 3.94, 10.19], [4.11, 3.9, 10.13], [0.08, 6.52, 10.4], [3.49, 6.62, 10.04], [1.87, 2.82, 10.44], [5.64, 7.71, 10.4], [5.76, 2.41, 10.69], [1.73, 8.04, 10.61], [0.34, 1.33, 10.98], [3.48, 1.3, 10.94], [7.19, 9.27, 10.94], [4.11, 9.24, 11.0], [3.76, 5.27, 12.41], [0.0, 5.27, 12.41], [3.76, 0.0, 12.41], [0.0, 0.0, 12.41], [1.88, 6.7, 12.41], [5.63, 3.84, 12.41], [1.88, 9.85, 12.41], [5.63, 0.7, 12.41], [1.88, 3.91, 12.41], [5.63, 6.64, 12.41], [7.27, 9.24, 13.87], [3.99, 9.24, 13.87], [0.24, 1.3, 13.87], [3.52, 1.3, 13.87], [1.88, 8.1, 14.13], [5.63, 2.44, 14.13], [5.63, 7.72, 14.4], [1.88, 2.83, 14.4], [0.24, 6.58, 14.66], [3.52, 6.58, 14.66], [7.27, 3.97, 14.66], [3.99, 3.97, 14.66], [3.76, 0.0, 16.12], [0.0, 0.0, 16.12], [3.76, 5.27, 16.12], [0.0, 5.27, 16.12], [1.88, 1.43, 16.12], [5.63, 9.11, 16.12], [1.88, 4.57, 16.12], [5.63, 5.97, 16.12], [1.88, 9.18, 16.12], [5.63, 1.37, 16.12], [7.27, 3.97, 17.58], [3.99, 3.97, 17.58], [0.24, 6.58, 17.58], [3.52, 6.58, 17.58], [1.88, 2.83, 17.85], [5.63, 7.72, 17.85], [5.63, 2.44, 18.11], [1.88, 8.1, 18.11], [0.24, 1.3, 18.38], [3.52, 1.3, 18.38], [7.27, 9.24, 18.38], [3.99, 9.24, 18.38], [3.73, 5.29, 19.65], [0.03, 5.3, 19.65], [3.76, 0.0, 19.86], [0.04, 10.52, 19.84], [1.83, 6.68, 19.76], [5.63, 3.8, 19.97], [1.88, 9.77, 19.88], [5.64, 0.65, 19.87], [1.87, 3.87, 19.93], [5.68, 6.62, 19.77], [7.2, 9.19, 21.27], [4.01, 9.22, 21.39], [0.25, 1.23, 21.4], [3.41, 1.4, 21.09], [1.93, 7.98, 21.6], [5.53, 2.32, 21.66], [5.62, 7.64, 21.8], [1.91, 2.75, 22.08], [0.23, 6.37, 21.94], [3.61, 6.29, 21.66], [7.19, 3.5, 22.75], [4.05, 3.63, 22.81], [3.73, 9.93, 23.76], [7.45, 10.45, 23.36], [3.66, 5.55, 23.49], [7.48, 5.18, 23.43], [2.3, 1.44, 23.82], [5.92, 8.84, 23.84], [1.87, 4.81, 23.51], [5.67, 5.93, 23.32], [1.67, 9.23, 23.36], [5.36, 1.11, 23.57], [4.17, 5.03, 25.3], [7.33, 5.65, 25.29], [3.61, 7.4, 24.01], [4.0, 2.44, 24.85], [5.6, 7.22, 25.33], [3.87, 0.31, 25.88], [0.1, 9.18, 39.5], [5.74, 7.0, 38.85], [0.11, 7.98, 36.87], [0.11, 4.97, 36.34], [5.74, 7.33, 34.73], [0.11, 9.58, 34.17], [0.11, 5.23, 32.21], [0.11, 8.05, 31.7], [5.72, 8.97, 29.69], [5.77, 5.96, 29.09], [0.17, 8.47, 27.36], [0.31, 5.12, 27.22], [5.74, 3.91, 39.5], [3.86, 1.73, 38.85], [5.74, 2.71, 36.87], [5.74, 10.24, 36.34], [3.86, 2.06, 34.73], [5.74, 4.31, 34.17], [5.74, -0.04, 32.21], [5.74, 2.78, 31.7], [3.93, 3.71, 29.72], [3.88, 0.67, 29.36], [5.78, 2.98, 27.52], [5.48, 10.44, 27.18], [3.86, 9.18, 39.5], [1.98, 7.0, 38.85], [3.86, 7.98, 36.87], [3.86, 4.97, 36.34], [1.98, 7.33, 34.73], [3.86, 9.58, 34.17], [3.86, 5.23, 32.21], [3.86, 8.05, 31.7], [1.99, 9.0, 29.71], [1.96, 5.97, 29.34], [3.79, 8.16, 27.65], [3.7, 5.03, 27.27], [1.98, 3.91, 39.5], [0.11, 1.73, 38.85], [1.98, 2.71, 36.87], [1.98, 10.24, 36.34], [0.11, 2.06, 34.73], [1.98, 4.31, 34.17], [1.98, -0.04, 32.21], [1.98, 2.78, 31.7], [0.03, 3.69, 29.71], [0.09, 0.66, 29.15], [1.95, 2.87, 27.42], [2.23, -0.03, 27.19]], "largest_force_eV_per_A": 0.129}, "notes_on_the_results": {"warnings": ["Gd₃NbO₇'s bare levels, and so the dipole, are those of its partly filled plane, and may be far from a real surface's. So may the line-up, where the crystals hardly bond.", "The Fermi level has reached r²SCAN's own conduction band, whose carriers hold it back, so the barriers are less sure. The edges are read just behind the relaxed atoms.", "NbSb₂ has few states at its Fermi level, which its faces, strain or doping can therefore move, and it's calculated without spin–orbit coupling.", "The joined cell has rearranged, moving an atom of Gd in Gd₃NbO₇ by 2.2 Å, and another search could end elsewhere.", "Alone, the slab of Gd₃NbO₇ has rearranged, moving an atom of Gd by 2.3 Å, much as in the joined cell. Its bare levels are that slab's, and the work is measured against it.", "Relaxation hadn't settled in the joined cell (0.13 eV/Å)."]}, "run_times": ["structure search with the learned potential PET-MAD and D3 (158 atoms): 780 s on 16 vCPUs (AMD EPYC).", "r²SCAN+rVV10 potentials and edges of a bulk crystal in our DFT code (22 atoms): 8 s on 16 vCPUs (AMD EPYC).", "HSE06 band edges of a bulk crystal in our DFT code (22 atoms): 48 s on 60 vCPUs (AMD EPYC).", "r²SCAN+rVV10 relaxation of a slab in our DFT code, 12 runs (110 to 158 atoms): 623 to 5,560 s each on 16 vCPUs (Intel Xeon).", "r²SCAN+rVV10 single point of a slab in our DFT code, 6 runs (110 to 158 atoms): 260 to 5,062 s each on 60 vCPUs (AMD EPYC, Intel Xeon).", "r²SCAN+rVV10 relaxation of a slab in our DFT code (48 atoms): 85 s on 16 vCPUs (Intel Xeon).", "r²SCAN+rVV10 single point of a slab in our DFT code (48 atoms): 188 s on 16 vCPUs (Intel Xeon)."]}